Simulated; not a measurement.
{"reaction": "WF6 + Si(OH)2(OSiH3)2 → W(OSi(OH)(OSiH3)2)F5 + HF", "site": "Si(OH)2(OSiH3)2 stands for a geminal silanol. The surface is silica.", "what": "Exchange. It breaks W–F and H–O, and makes W–O and H–F.", "about": "In area-selective deposition, unwanted growth often starts at a few sites or flaws of the surface that should stay bare. This is one first reaction at such a site, of a precursor, a fragment of one, an inhibitor, a co-reactant or a by-product. The second reactant is a small molecule that stands for one site of a surface, and its other groups only cap the bonds that would go on into the solid. It's free in the gas, so it lacks the solid's stiffness, crowding and neighbouring sites, and a cap that bends round and binds can set a value or a trend. Each molecule is taken as a monomer, though some dimerise, as many of Al's do. The entropies and rates are those of two free molecules, so they don't give a chance of sticking to a surface. The reaction was listed by rule, so the same pair may react faster in another way, and its molecules may never have been made. A complex may be held by a cap, and needn't be the lowest. Formulas show which atoms were joined at the start, and no multiple bonds.", "method": {"program": "PySCF 2.15.1, in Gaussian basis sets with density fitting. Elements beyond Kr have scalar-relativistic core potentials, and lighter ones no relativity.", "search": "The learned potential OrbMol-v2 searched each molecule's shapes, conformers and spins. It sought the path from random guesses with the bonds half made, and by drawing the free molecules together, and followed each saddle down on both sides. Isomers of one complex are taken to interconvert freely.", "structures": "The lowest few forms of each molecule and the lowest path's saddles were relaxed in ωB97X-D3(BJ), in def2-TZVP with def2-SVP on C and H. So were that path's intermediates, and the reactants' complex and the deepest one where the potential binds them by over 34 kJ/mol, in one whole spin. That functional also gave the harmonic vibrations (by finite differences), the dipoles, the Mayer bond orders and the Hirshfeld charges, whose free atoms are spherical, spin-restricted Hartree–Fock ones.", "energies": "Single points on those structures in def2-TZVPD, with no counterpoise correction. ωB97M-V is the main method, and each molecule has the spin that is lowest in it. Open shells are unrestricted, and so is a singlet saddle, pair's complex or molecule with a partly filled d shell, where ωB97X-D3(BJ) finds that lower. Those states were tested for stability only in that functional, from which the others start. The d⁰ molecules of Cr, Ru and Os were tested too, unless a doubt says otherwise, but are taken as open shells only where all four functionals prefer that by 8 kJ/mol or more, since exact exchange favours it. Other singlet molecules are restricted and untested. r²SCAN has no exact exchange, and usually puts barriers too low. Spin–orbit coupling is left out, but for the levels of free O, OH and halogen atoms, which are from separate first-order PBE0 runs in our DFT code.", "thermal_terms": "Ideal gases at 1 bar, of rigid rotors with unscaled harmonic vibrations, each in one conformer. The entropy of modes under about 100 cm⁻¹ is damped by Grimme's formula. All the methods share these terms.", "rates": "Transition-state theory from the free reactants over each saddle, with Eckart's tunnelling. That is in series with their meeting, as hard spheres 5 Å across, and with the products' parting, by detailed balance with such a meeting (or for a single product, with its falling apart at kT/h). They're forward rates, in the limit of high pressure, with any complex in a steady state. An error of 10 kJ/mol changes one eightfold at 300 °C. The shared entropies' error can be tenfold too, and isn't in the spread."}, "known_errors": ["Against measurements on small molecules, ωB97M-V missed three of our five marks. Its reaction enthalpies are off by 7 kJ/mol on average (8%) in 27 cases with no transition metal, which passed, and by 20 (24%) in 14 with one, which missed. Its 16 rates of abstraction are off threefold on average, which passed. Its 12 other rates are off twentyfold, and their changes between like cases by 106%, which missed. The worst are its only two of transition metals: Ti(NMe2)4 with NH3 is ten million times too slow, for no known reason, and Fe(CO)4 with H2, which changes spin, 20,000 times too fast. Its 20 activation energies are off by 7 kJ/mol (42%), which missed. In that order CCSD(T), which lacks that Ti case, is off by 6%, 16%, elevenfold, eightfold and 21%. Four more cases have no calculated rate. Nearly all the rates are of silanes and germanes, and none is of Mo, W, Ru, Rh or Ir, nor of an exchange between centres, a silylation, an addition to an oxo or a transfer of O.", "In 47 random cases with a rate, most of them small, a separate search from other random starts gave one over ten times higher in 1 (2%), by 300,000 times, and over ten times lower in 2.", "DFT refines only the potential's lowest saddle for a stage, unless that fails. ", "No site's model was checked against a measurement on a surface. So a small difference between two sites may be chance."], "molecules": {"WF6": {"spin": "singlet", "reacting_bonds": ["W–F 1.84 Å, order 1.09"], "charges_e": ["W +0.99"], "dipole_D": 0.0, "symmetry_number": 24}, "Si(OH)2(OSiH3)2": {"spin": "singlet", "reacting_bonds": ["H–O 0.96 Å, order 0.93"], "dipole_D": 1.16, "symmetry_number": 1}, "W(OSi(OH)(OSiH3)2)F5": {"spin": "singlet", "reacting_bonds": ["W–O 1.82 Å, order 1.27"], "charges_e": ["W +0.97"], "dipole_D": 2.93, "symmetry_number": 1}, "HF": {"spin": "singlet", "reacting_bonds": ["H–F 0.93 Å, order 0.97"], "dipole_D": 1.9, "symmetry_number": 1}}, "reaction_enthalpy_at_298_K_kJ_mol": {"ωB97M-V": -12.8, "PW6B95-D3(BJ)": -22.9, "PBE0-D3(BJ)": -16.6, "r²SCAN-D4": -6.9, "range": "16.0 kJ/mol, 108% of their mean size", "signs": "agree"}, "of_which_zero_point_kJ_mol": -4.9, "reaction_entropy_at_298_K_J_mol_K": -33.1, "ωB97M-V_reaction_free_energy_at_1_bar_kJ_mol": {"100 °C": 0.1, "200 °C": 4.1, "300 °C": 8.0, "400 °C": 12.0}, "paths": [{"whole_spin": "singlet", "tries": 200, "path": "The lowest found. A lower one may exist.", "stages": [{"saddle_between": "the reactants' complex and the products' complex, by descents on the potential, whose saddle is like this one", "imaginary_mode_cm-1": "391i", "enthalpy_over_the_free_reactants_at_298_K_kJ_mol": {"ωB97M-V": 51.8, "PW6B95-D3(BJ)": 49.5, "PBE0-D3(BJ)": 52.2, "r²SCAN-D4": 43.3, "range": "8.9 kJ/mol, 18% of their mean size", "signs": "agree"}, "of_which_zero_point_kJ_mol": -1.4, "entropy_at_298_K_J_mol_K": -186.3, "parting": ["W–F 2.21 Å, order 0.48", "H–O 1.27 Å, order 0.34"], "forming": ["W–O 2.00 Å, order 0.81", "H–F 1.08 Å, order 0.59"], "charge_on_the_first_reactants_atoms_e": -0.03, "structure_Å": "W 0.00 0.00 0.00; F 0.90 -1.40 -1.46; F -0.98 0.25 1.54; F -1.49 -0.15 -1.06; F -0.25 -1.73 0.58; F 1.66 -0.02 0.78; F -0.13 1.87 0.20; O 0.89 0.76 -1.63; H 1.11 -0.46 -1.93; Si 0.79 2.22 -2.43; O 1.53 3.39 -1.60; H 1.17 3.62 -0.74; O -0.77 2.52 -2.68; Si -2.02 1.93 -3.58; H -2.24 2.81 -4.74; H -3.23 1.90 -2.73; H -1.69 0.56 -4.05; O 1.59 2.00 -3.81; Si 2.97 2.57 -4.52; H 4.14 2.25 -3.67; H 2.86 4.04 -4.71; H 3.09 1.90 -5.84"}], "lowest_complexes_found": [{"what": "the products' complex", "enthalpy_over_the_free_reactants_at_298_K_kJ_mol": {"ωB97M-V": -44.6, "PW6B95-D3(BJ)": -51.3, "PBE0-D3(BJ)": -50.8, "r²SCAN-D4": -42.5, "range": "8.8 kJ/mol, 19% of their mean size", "signs": "agree"}, "entropy_at_298_K_J_mol_K": -154.2, "parting": ["W–F 4.09 Å, order 0.00", "H–O 3.16 Å, order 0.00"], "forming": ["W–O 1.81 Å, order 1.34", "H–F 0.94 Å, order 0.92"], "charge_on_the_first_reactants_atoms_e": -0.08}]}], "rates": {"°C": [100, 200, 300, 400], "log10_rate_constant_cm3_per_molecule_and_s": {"ωB97M-V": [-23.5, -21.9, -20.9, -20.1], "PW6B95-D3(BJ)": [-23.2, -21.7, -20.7, -20.0], "PBE0-D3(BJ)": [-23.5, -22.0, -20.9, -20.2], "r²SCAN-D4": [-22.3, -21.0, -20.1, -19.5], "range": [1.2, 1.0, 0.8, 0.7]}, "ωB97M-V_log10_chance_per_collision": [-13.8, -12.3, -11.3, -10.6], "ωB97M-V_limited_at_300_°C_by": "a saddle", "ωB97M-V_tunnelling_factor_at_the_highest_saddle": [1.1, 1.1, 1.0, 1.0]}, "run_times": ["search over shapes, conformers and spins, with the learned potential OrbMol-v2, 4 runs (2 to 20 atoms): 12 to 182 s each on 4 vCPUs (AMD EPYC, Intel Xeon).", "ωB97X-D3(BJ) relaxations and vibrations, and single points in four functionals, in PySCF, 2 runs (7 to 15 atoms): 278 to 1,181 s each on 8 vCPUs (AMD EPYC).", "ωB97X-D3(BJ) relaxations and vibrations, and single points in four functionals, in PySCF (20 atoms): 2,442 s on 32 vCPUs (AMD EPYC).", "ωB97X-D3(BJ) relaxations and vibrations, and single points in four functionals, in PySCF (2 atoms): 10 s on 4 vCPUs (AMD EPYC).", "search for a reaction's path, with the learned potential OrbMol-v2, 2 runs (22 atoms): 507 to 1,066 s each on 16 vCPUs (AMD EPYC, Intel Xeon).", "ωB97X-D3(BJ) saddle search and vibrations, and single points in four functionals, in PySCF (22 atoms): 2,823 s on 32 vCPUs (AMD EPYC).", "ωB97X-D3(BJ) relaxation of a complex, its vibrations, and single points in four functionals, in PySCF (22 atoms): 2,999 s on 32 vCPUs (AMD EPYC)."]}